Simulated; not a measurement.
{"formula": "ZrMn2Pt9", "space_group": "P4/mmm", "property": "Bader charges", "method": {"name": "r²SCAN, with Bader's analysis of the density", "program": "our DFT code", "known_error": "In our tests on over 100 crystals, our DFT code's and VASP's mean charges of an element differed by 0.01 e in the median, and by about 0.3 e at most, in perchlorates, where our DFT code's match a calculation with all the electrons."}, "notes": ["Sites are numbered by element in the order of the structure's list, and are given only where an element's atoms differ by 0.05 e or more.", "A Bader charge is not an oxidation state: in a salt it's usually smaller, and in an alloy it also counts how the atoms share the space.", "Our own script averages the atoms' charges, and gives any maximum of the density on a bond between two like atoms of a non-metal or metalloid to those atoms.", "Electrons between the atoms, as in an electride, count as an atom's unless the density has a maximum there.", "The values leave out spin–orbit coupling.", "The remaining notes are on the crystal's structure and ground state.", "r²SCAN can give a metal moments that are too large, or that the real one lacks, and can choose the wrong order."], "values": {"mean_charges_e": {"Zr": 1.95, "Mn": 1.12, "Pt": -0.47}, "charges_of_unlike_sites_e": {"Pt1": -0.63, "Pt2": -0.4, "Pt3": -0.38, "Pt4": -0.5}, "mean_basin_volumes_Å3": {"Zr": 11.2, "Mn": 9.7, "Pt": 17.1}}, "structure": {"cell": {"a": 3.954, "c": 11.832}, "sites": [["Zr", "1a", 0, 0, 0], ["Mn", "2g", 0, 0, 0.339], ["Pt", "1c", 0.5, 0.5, 0], ["Pt", "2e", 0, 0.5, 0.5], ["Pt", "2h", 0.5, 0.5, 0.3354], ["Pt", "4i", 0, 0.5, 0.171]], "relaxed_in": "r²SCAN", "starting_structure": "a guess, made by putting other elements into another crystal's structure, and relaxing or resizing it with learned potentials"}, "ground_state": {"method": "r²SCAN", "program": "our DFT code", "energy_above_hull_meV_per_atom": 8, "magnetic_order": "ferromagnetic"}, "run_times": {"this_property": ["Our DFT code, r²SCAN single point with Bader charges (12 atoms, 648 k-points, spin-polarised): 44 s on 16 vCPUs (AMD EPYC)."]}}